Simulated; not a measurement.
{"material": "F-43m BeSe(111)A on Pmn2₁ Cu₂CdSiS₄(010)", "family": "junctions of semiconductors and insulators", "design": {"substrate": "Cu2CdSiS4", "film": "BeSe", "fit": 1}, "method": "One abrupt interface between two stoichiometric slabs in vacuum, at 0 K, with the film strained to the substrate. Indices are on the axes of each space group's standard setting. Each crystal was relaxed beforehand in r²SCAN+rVV10 in VASP. The learned potential PET-MAD ranked its faces and endings, and with D3 chose the arrangement, and but for magnetic metals and some other magnets set the film's thinning and inner displacements and each slab's far face, which DFT holds as they are. r²SCAN+rVV10 in our DFT code (PAW, 480 eV, dipole correction) relaxed up to 6 Å on each side of the interface, and the same atoms of each slab alone, for up to three pairs of endings. The values are those of the pair with the highest work of separation less the cost of its two cuts, which is the potential's less what the bare slabs gain in DFT. Band edges are those of the unstrained bulk crystals in HSE06, plus any spin–orbit shift from r²SCAN in VASP, lined up by the atoms' potentials in each slab's middle, and followed to the interface along any field there.", "check_against_measurements": {"summary": "The valence offsets were compared with published measurements on 103 pairs, whatever face was measured, and the conduction offsets on 40, many of them derived from measured gaps. They were 0.91 and 0.93 eV off (root mean square). Half of the valence offsets were within 0.38 eV, but 19 missed by over 1 eV, and the worst by 3.9 eV. Sorted afterwards, those with a face that is said to be made neutral by a partly filled plane, or with a warning of a field, did no better than predicting no change, and those with a gap of over 6 eV were about 1.2 eV off. The work and the dipole are unchecked. About a fifth of the library was added after this comparison: most of its magnets, ordered alloys and semimetals, every crystal of over 24 atoms, and those with Pr, Nd or a noble gas.", "properties": {"valence offset": {"bar": "missed, with a mean error in a change of 0.92 eV, against a bar of 0.35 and 1.76 for predicting no change", "least_change_taken_as_resolved": "0.95 eV"}, "conduction offset": {"bar": "missed, with a mean error in a change of 0.70 eV, against a bar of 0.35 and 1.42 for predicting no change", "least_change_taken_as_resolved": "0.95 eV"}}}, "known_limit": "Our DFT code often warns that a k-mesh, which is shifted off Γ, lacks the crystal's symmetry. For 107 bulk crystals with that warning, the HSE06 gaps were within 0.1 eV of VASP's. Its effect on the slabs is untested.", "warnings": ["Nothing tests how far the two crystals would react in time, or whether this interface could be grown. Other faces, endings or oxygen contents can give very different values."], "caution": "Some of these results are doubtful; see the notes after them.", "substrate": {"formula": "Cu2CdSiS4", "space_group": "Pmn2_1", "lattice_lengths_A": [7.579, 6.415, 6.223], "face": "(010)", "cells_in_the_ending": 1, "outer_planes_before_relaxing": "Cu₂S₂, SiS at 0.9 Å, CdS at 1.2 Å", "on_the_relaxed_bare_face": "each element's outermost atom lies at a depth of 0.0 Å for S, 0.7 Å for Cu, 1.0 Å for Si and 1.2 Å for Cd", "hse06_gap_eV": 2.36, "r2scan_rvv10_gap_without_spin_orbit_coupling_eV": 1.44, "spin_orbit_coupling_included": true, "bare_ionisation_energy_eV": 5.95, "bare_electron_affinity_eV": 3.59}, "film": {"formula": "BeSe", "space_group": "F-43m", "lattice_lengths_A": [5.156, 5.156, 5.156], "face": "(111)A", "cells_in_the_ending": 4, "outer_planes_before_relaxing": "Be₃, Se₄ at 0.7 Å, Be₄ at 3.0 Å", "on_the_relaxed_bare_face": "each element's outermost atom lies at a depth of 0.0 Å for Be and 0.1 Å for Se", "note": "The lattice lengths are the unstrained crystal's, and the bare levels the strained film's.", "hse06_gap_eV": 3.34, "r2scan_rvv10_gap_without_spin_orbit_coupling_eV": 3.06, "spin_orbit_coupling_included": true, "bare_ionisation_energy_eV": 5.72, "bare_electron_affinity_eV": 2.39}, "fit": "8 cells of BeSe(111)A on 2 of Cu₂CdSiS₄(010), with [10-1] along [100], in 94.3 Å² and 256 atoms; the film is strained by +4.0% and −1.4% in the plane and −0.4% along its normal", "values": {"valence_offset_eV": 0.41, "conduction_offset_eV": 1.38, "work_of_separation_J_per_m2": 0.62, "shortest_distance_across_A": 2.17, "interface_dipole_eV": 0.18, "alignment": "staggered (type II), with the lower conduction edge in Cu₂CdSiS₄ and the higher valence edge in BeSe"}, "standard_errors": {}, "definitions": {"valence_offset_eV": "The film's valence edge less the substrate's.", "conduction_offset_eV": "The film's conduction edge less the substrate's.", "work_of_separation_J_per_m2": "The energy to part the interface into two relaxed slabs, with the film still strained.", "shortest_distance_across_A": "The shortest distance between an atom of the substrate and one of the film.", "interface_dipole_eV": "How far joining raises the film's levels against the substrate's, from where a common vacuum level puts them."}, "search": ["the learned potential PET-MAD, with D3's dispersion, relaxed 32 placings of 2 pairs of endings, and has a work of separation of 0.68 J/m² for this one", "Cu₂CdSiS₄ ends, before relaxing and in one cell of its face, in Cu₂S₂, SiS at 0.9 Å, CdS at 1.2 Å", "BeSe(111)A is made neutral by a partly filled outer plane, and ends, before relaxing and in 4 cells of its face, in Be₃, Se₄ at 0.7 Å, Be₄ at 3.0 Å"], "other_endings": ["in the same DFT with BeSe ending in Se, Be₄ at 2.2 Å, Se₄ at 3.0 Å, which ranks 0.61 J/m² behind: valence offset −2.08 eV, conduction offset −1.10 eV, dipole −0.64 eV and work of separation 0.38 J/m², with a bare ionisation energy of 7.39 eV for BeSe and Se–Cu nearest across (its joined cell's furthest atom, of Se, moved 2.07 Å; less sure, for a field in a slab, a rearranged joined cell and a rearranged bare slab)"], "bonding": "shortest distance across 2.17 Å (Be–S, the film's atom first); contacts within 1.17 times their covalent radii and 0.7 Å of both atoms' shortest: Be–S 4.2 per nm² at 2.17 Å, Se–Cu 4.2 per nm² at 2.49–2.50 Å", "structure": {"cell_A": [[0.0, 7.579, 0.0], [-12.447, 0.0, 0.0], [0.0, 0.0, 60.48]], "symbols": "S S Cu Cu S Si Cd S S Cd Si S Cu Cu S S S S Cu Cu S Si Cd S S Cd Si S Cu Cu S S S S Cu Cu S Si Cd S S Cd Si S Cu Cu S S S S Cu Cu S Si Cd S S Cd Si S Cu Cu S S S S Cu Cu S Si Cd S S Cd Si S Cu Cu S S S S Cu Cu S Si Cd S S Cd Si S Cu Cu S S S S Cu Cu S Si Cd S S Cd Si S Cu Cu S S S S Cu Cu S Si Cd S S Cd Si S Cu Cu S S Be Se Se Se Se Be Be Be Be Se Se Se Se Be Be Be Be Se Se Se Se Be Be Be Be Se Se Se Se Be Be Be Be Se Se Se Se Be Be Be Be Se Se Se Se Be Be Be Be Se Se Se Se Be Be Be Be Se Se Se Se Be Be Be Be Se Se Se Se Be Be Be Be Se Se Se Se Be Be Be Be Se Se Se Se Be Be Be Be Se Se Se Se Be Be Be Be Se Se Se Se Be Be Be Be Se Se Se Se Be Be Be Be Se Se Se Se Be Be Be Be Se Se Se Se Be Be Be", "substrate_atoms": 128, "positions_from_the_learned_potential_A": [[-5.41, 1.71, 6.73], [-5.4, 5.88, 6.73], [-3.33, 1.84, 7.47], [-3.33, 5.73, 7.48], [-2.08, 7.58, 7.48], [-6.16, 0.0, 7.75], [-6.11, 3.8, 7.98], [-2.46, 3.79, 8.14], [-5.64, 0.0, 9.86], [-3.09, 0.0, 9.89], [-3.07, 3.79, 10.2], [-5.2, 3.79, 10.37], [-12.44, 1.86, 11.05], [-12.44, 5.73, 11.04], [-2.26, 2.07, 11.18], [-2.26, 5.52, 11.18], [-5.38, 1.7, 13.2], [-5.38, 5.88, 13.2], [-3.11, 1.91, 13.31], [-3.11, 5.67, 13.31], [-2.09, 0.0, 14.04], [-6.18, 0.0, 14.22], [-6.2, 3.79, 14.41], [-2.52, 3.79, 14.48], [-5.63, 0.0, 16.29], [-3.09, 0.0, 16.36], [-3.07, 3.79, 16.55], [-5.2, 3.79, 16.74], [-0.0, 1.88, 17.47], [-0.0, 5.7, 17.47], [-2.27, 2.09, 17.58], [-2.27, 5.49, 17.58], [-5.38, 1.7, 19.61], [-5.38, 5.88, 19.61], [-3.11, 1.91, 19.72], [-3.11, 5.67, 19.72], [-2.09, 0.0, 20.45], [-6.18, 0.0, 20.64], [-6.2, 3.79, 20.83], [-2.52, 3.79, 20.9], [-5.63, 0.0, 22.71], [-3.09, 0.0, 22.78], [-3.07, 3.79, 22.97], [-5.2, 3.79, 23.15], [-0.0, 1.88, 23.88], [-0.0, 5.7, 23.88], [-2.27, 2.09, 23.99], [-2.27, 5.49, 23.99], [-5.39, 1.68, 26.04], [-5.39, 5.9, 26.04], [-3.13, 1.91, 26.11], [-3.13, 5.67, 26.11], [-2.1, 0.0, 26.81], [-6.21, 0.0, 27.09], [-6.22, 3.79, 27.16], [-2.53, 3.79, 27.24], [-5.71, 0.0, 29.19], [-3.2, 0.01, 29.06], [-3.1, 3.8, 29.29], [-5.22, 3.79, 29.49], [-12.4, 1.92, 30.43], [-12.4, 5.66, 30.42], [-2.27, 2.06, 30.24], [-2.27, 5.53, 30.24], [-11.63, 1.71, 6.73], [-11.63, 5.88, 6.73], [-9.55, 1.84, 7.47], [-9.55, 5.73, 7.48], [-8.31, 7.58, 7.48], [-12.38, 0.0, 7.75], [-12.33, 3.8, 7.98], [-8.68, 3.79, 8.14], [-11.86, 0.0, 9.86], [-9.31, 0.0, 9.89], [-9.29, 3.79, 10.2], [-11.42, 3.79, 10.37], [-6.21, 1.86, 11.05], [-6.21, 5.73, 11.04], [-8.49, 2.07, 11.18], [-8.49, 5.52, 11.18], [-11.61, 1.7, 13.2], [-11.61, 5.88, 13.2], [-9.34, 1.91, 13.31], [-9.34, 5.67, 13.31], [-8.31, 0.0, 14.04], [-12.4, 0.0, 14.22], [-12.43, 3.79, 14.41], [-8.74, 3.79, 14.48], [-11.85, 0.0, 16.29], [-9.32, 0.0, 16.36], [-9.29, 3.79, 16.55], [-11.43, 3.79, 16.74], [-6.23, 1.88, 17.47], [-6.23, 5.7, 17.47], [-8.49, 2.09, 17.58], [-8.49, 5.49, 17.58], [-11.61, 1.7, 19.61], [-11.61, 5.88, 19.61], [-9.34, 1.91, 19.72], [-9.34, 5.67, 19.72], [-8.31, 0.0, 20.45], [-12.4, 0.0, 20.64], [-12.43, 3.79, 20.83], [-8.74, 3.79, 20.9], [-11.85, 0.0, 22.71], [-9.32, 0.0, 22.78], [-9.29, 3.79, 22.97], [-11.43, 3.79, 23.15], [-6.23, 1.88, 23.88], [-6.23, 5.7, 23.88], [-8.49, 2.09, 23.99], [-8.49, 5.49, 23.99], [-11.62, 1.68, 26.04], [-11.62, 5.9, 26.04], [-9.36, 1.92, 26.11], [-9.36, 5.66, 26.11], [-8.32, 0.0, 26.78], [-12.44, 0.0, 27.09], [-12.44, 3.79, 27.18], [-8.76, 3.79, 27.25], [-11.92, 0.0, 29.2], [-9.41, 0.01, 29.03], [-9.33, 3.8, 29.31], [-11.45, 3.79, 29.5], [-6.18, 1.93, 30.43], [-6.18, 5.66, 30.42], [-8.49, 2.05, 30.23], [-8.49, 5.55, 30.23], [-6.38, 0.01, 53.75], [-7.42, 1.86, 53.65], [-10.51, 3.82, 53.66], [-7.42, 5.76, 53.63], [-10.56, 0.03, 53.67], [-11.5, 1.79, 52.8], [-8.61, 0.02, 52.77], [-11.49, 5.83, 52.8], [-8.45, 3.78, 52.73], [-8.41, 3.81, 50.55], [-11.53, 5.7, 50.57], [-8.42, 0.02, 50.55], [-11.53, 1.92, 50.56], [-6.31, 0.02, 49.84], [-9.44, 1.9, 49.83], [-6.28, 3.81, 49.84], [-9.43, 5.72, 49.83], [-9.4, 5.7, 47.61], [-0.06, 0.02, 47.61], [-9.4, 1.91, 47.61], [-6.29, 0.02, 47.61], [-7.3, 1.91, 46.88], [-10.41, 3.81, 46.88], [-7.3, 5.7, 46.88], [-10.41, 0.02, 46.88], [-10.44, 0.02, 44.64], [-7.32, 5.7, 44.64], [-10.44, 3.81, 44.64], [-7.32, 1.91, 44.64], [-8.34, 3.81, 43.91], [-11.45, 5.7, 43.91], [-8.34, 0.02, 43.91], [-11.45, 1.91, 43.91], [-11.47, 1.91, 41.68], [-8.36, 0.02, 41.68], [-11.47, 5.7, 41.68], [-8.36, 3.81, 41.68], [-9.38, 5.7, 40.94], [-0.04, 0.02, 40.94], [-9.38, 1.91, 40.94], [-6.26, 0.02, 40.94], [-6.29, 0.02, 38.71], [-9.4, 1.91, 38.71], [-6.29, 3.81, 38.71], [-9.4, 5.7, 38.71], [-10.41, 0.02, 37.98], [-7.3, 5.7, 37.98], [-10.41, 3.81, 37.98], [-7.3, 1.91, 37.98], [-7.26, 1.89, 35.78], [-10.4, 3.8, 35.74], [-7.26, 5.71, 35.78], [-10.4, 0.01, 35.73], [-11.41, 1.91, 34.97], [-8.29, 0.01, 35.0], [-11.41, 5.69, 34.97], [-8.26, 3.8, 35.16], [-8.16, 3.8, 32.99], [-11.29, 5.68, 32.66], [-8.08, 0.01, 32.86], [-11.29, 1.94, 32.66], [-9.11, 1.84, 32.28], [-5.98, 3.8, 32.61], [-9.11, 5.76, 32.27], [-0.16, 3.8, 53.75], [-1.19, 5.65, 53.65], [-4.28, 0.03, 53.66], [-1.2, 1.97, 53.63], [-4.34, 3.81, 53.67], [-5.28, 5.58, 52.8], [-2.38, 3.81, 52.77], [-5.27, 2.04, 52.8], [-2.22, 7.57, 52.73], [-2.19, 0.02, 50.55], [-5.3, 1.91, 50.57], [-2.2, 3.81, 50.55], [-5.3, 5.71, 50.56], [-0.09, 3.81, 49.84], [-3.21, 5.69, 49.83], [-0.06, 0.02, 49.84], [-3.21, 1.93, 49.83], [-3.17, 1.91, 47.61], [-6.29, 3.81, 47.61], [-3.17, 5.7, 47.61], [-0.06, 3.81, 47.61], [-1.08, 5.7, 46.88], [-4.19, 0.02, 46.88], [-1.08, 1.91, 46.88], [-4.19, 3.81, 46.88], [-4.21, 3.81, 44.64], [-1.1, 1.91, 44.64], [-4.21, 0.02, 44.64], [-1.1, 5.7, 44.64], [-2.12, 0.02, 43.91], [-5.23, 1.91, 43.91], [-2.12, 3.81, 43.91], [-5.23, 5.7, 43.91], [-5.25, 5.7, 41.68], [-2.14, 3.81, 41.68], [-5.25, 1.91, 41.68], [-2.14, 0.02, 41.68], [-3.15, 1.91, 40.94], [-6.26, 3.81, 40.94], [-3.15, 5.7, 40.94], [-0.04, 3.81, 40.94], [-0.06, 3.81, 38.71], [-3.17, 5.7, 38.71], [-0.06, 0.02, 38.71], [-3.17, 1.91, 38.71], [-4.19, 3.81, 37.98], [-1.08, 1.91, 37.98], [-4.19, 0.02, 37.98], [-1.08, 5.7, 37.98], [-1.04, 5.7, 35.78], [-4.17, 0.01, 35.73], [-1.04, 1.9, 35.78], [-4.2, 3.8, 35.75], [-5.18, 5.71, 34.96], [-2.08, 3.8, 35.1], [-5.18, 1.89, 34.97], [-2.04, 0.01, 35.09], [-1.95, 0.01, 32.88], [-5.06, 1.87, 32.67], [-1.82, 3.8, 33.0], [-5.06, 5.74, 32.66], [-2.89, 5.53, 32.29], [-12.21, 0.02, 32.61], [-2.88, 2.07, 32.29]], "relaxed_positions_A": [[-5.41, 1.71, 6.73], [-5.4, 5.88, 6.73], [-3.33, 1.84, 7.47], [-3.33, 5.73, 7.48], [-2.08, 7.58, 7.48], [-6.16, 0.0, 7.75], [-6.11, 3.8, 7.98], [-2.46, 3.79, 8.14], [-5.64, 0.0, 9.86], [-3.09, 0.0, 9.89], [-3.07, 3.79, 10.2], [-5.2, 3.79, 10.37], [-12.44, 1.86, 11.05], [-12.44, 5.73, 11.04], [-2.26, 2.07, 11.18], [-2.26, 5.52, 11.18], [-5.38, 1.7, 13.2], [-5.38, 5.88, 13.2], [-3.11, 1.91, 13.31], [-3.11, 5.67, 13.31], [-2.09, 0.0, 14.04], [-6.18, 0.0, 14.22], [-6.2, 3.79, 14.41], [-2.52, 3.79, 14.48], [-5.63, 0.0, 16.29], [-3.09, 0.0, 16.36], [-3.07, 3.79, 16.55], [-5.2, 3.79, 16.74], [-0.0, 1.88, 17.47], [-0.0, 5.7, 17.47], [-2.27, 2.09, 17.58], [-2.27, 5.49, 17.58], [-5.38, 1.7, 19.61], [-5.38, 5.88, 19.61], [-3.11, 1.91, 19.72], [-3.11, 5.67, 19.72], [-2.09, 0.0, 20.45], [-6.18, 0.0, 20.64], [-6.2, 3.79, 20.83], [-2.52, 3.79, 20.9], [-5.63, 0.0, 22.71], [-3.09, 0.0, 22.78], [-3.07, 3.79, 22.97], [-5.2, 3.79, 23.15], [-0.0, 1.88, 23.88], [-0.0, 5.7, 23.88], [-2.27, 2.09, 23.99], [-2.27, 5.49, 23.99], [-5.39, 1.69, 26.03], [-5.39, 5.9, 26.03], [-3.13, 1.91, 26.12], [-3.13, 5.68, 26.12], [-2.09, 0.0, 26.82], [-6.19, 0.0, 27.09], [-6.2, 3.79, 27.19], [-2.51, 3.79, 27.25], [-5.67, 0.01, 29.18], [-3.17, 0.01, 29.1], [-3.08, 3.8, 29.3], [-5.2, 3.8, 29.51], [-12.38, 1.95, 30.43], [-12.38, 5.64, 30.43], [-2.24, 2.06, 30.26], [-2.24, 5.53, 30.26], [-11.63, 1.71, 6.73], [-11.63, 5.88, 6.73], [-9.55, 1.84, 7.47], [-9.55, 5.73, 7.48], [-8.31, 7.58, 7.48], [-12.38, 0.0, 7.75], [-12.33, 3.8, 7.98], [-8.68, 3.79, 8.14], [-11.86, 0.0, 9.86], [-9.31, 0.0, 9.89], [-9.29, 3.79, 10.2], [-11.42, 3.79, 10.37], [-6.21, 1.86, 11.05], [-6.21, 5.73, 11.04], [-8.49, 2.07, 11.18], [-8.49, 5.52, 11.18], [-11.61, 1.7, 13.2], [-11.61, 5.88, 13.2], [-9.34, 1.91, 13.31], [-9.34, 5.67, 13.31], [-8.31, 0.0, 14.04], [-12.4, 0.0, 14.22], [-12.43, 3.79, 14.41], [-8.74, 3.79, 14.48], [-11.85, 0.0, 16.29], [-9.32, 0.0, 16.36], [-9.29, 3.79, 16.55], [-11.43, 3.79, 16.74], [-6.23, 1.88, 17.47], [-6.23, 5.7, 17.47], [-8.49, 2.09, 17.58], [-8.49, 5.49, 17.58], [-11.61, 1.7, 19.61], [-11.61, 5.88, 19.61], [-9.34, 1.91, 19.72], [-9.34, 5.67, 19.72], [-8.31, 0.0, 20.45], [-12.4, 0.0, 20.64], [-12.43, 3.79, 20.83], [-8.74, 3.79, 20.9], [-11.85, 0.0, 22.71], [-9.32, 0.0, 22.78], [-9.29, 3.79, 22.97], [-11.43, 3.79, 23.15], [-6.23, 1.88, 23.88], [-6.23, 5.7, 23.88], [-8.49, 2.09, 23.99], [-8.49, 5.49, 23.99], [-11.61, 1.69, 26.03], [-11.61, 5.9, 26.03], [-9.36, 1.91, 26.12], [-9.36, 5.67, 26.12], [-8.32, 0.0, 26.81], [-12.42, 0.0, 27.09], [-12.43, 3.79, 27.19], [-8.73, 3.79, 27.25], [-11.9, 0.01, 29.19], [-9.39, 0.01, 29.08], [-9.3, 3.8, 29.3], [-11.42, 3.8, 29.5], [-6.16, 1.91, 30.43], [-6.16, 5.68, 30.42], [-8.47, 2.06, 30.25], [-8.47, 5.54, 30.25], [-6.39, 0.01, 53.81], [-7.42, 1.86, 53.71], [-10.51, 3.81, 53.72], [-7.43, 5.75, 53.69], [-10.57, 0.02, 53.73], [-11.51, 1.79, 52.86], [-8.61, 0.01, 52.83], [-11.5, 5.83, 52.86], [-8.45, 3.78, 52.79], [-8.41, 3.8, 50.61], [-11.53, 5.7, 50.62], [-8.43, 0.01, 50.61], [-11.53, 1.91, 50.62], [-6.32, 0.01, 49.9], [-9.44, 1.89, 49.89], [-6.29, 3.8, 49.9], [-9.44, 5.72, 49.89], [-9.4, 5.69, 47.67], [-0.07, 0.01, 47.67], [-9.4, 1.9, 47.67], [-6.29, 0.01, 47.67], [-7.31, 1.9, 46.94], [-10.42, 3.8, 46.94], [-7.31, 5.69, 46.94], [-10.42, 0.01, 46.94], [-10.44, 0.01, 44.7], [-7.33, 5.69, 44.7], [-10.44, 3.8, 44.7], [-7.33, 1.9, 44.7], [-8.34, 3.8, 43.97], [-11.46, 5.69, 43.97], [-8.34, 0.01, 43.97], [-11.46, 1.9, 43.97], [-11.48, 1.9, 41.74], [-8.37, 0.01, 41.74], [-11.48, 5.69, 41.74], [-8.37, 3.8, 41.74], [-9.38, 5.69, 41.0], [-0.05, 0.01, 41.0], [-9.38, 1.9, 41.0], [-6.27, 0.01, 41.0], [-6.29, 0.01, 38.77], [-9.4, 1.9, 38.77], [-6.29, 3.8, 38.77], [-9.4, 5.69, 38.77], [-10.42, 0.01, 38.04], [-7.31, 5.69, 38.04], [-10.42, 3.8, 38.04], [-7.31, 1.9, 38.04], [-7.28, 1.89, 35.83], [-10.42, 3.8, 35.78], [-7.28, 5.71, 35.83], [-10.41, 0.01, 35.78], [-11.43, 1.91, 35.03], [-8.3, 0.01, 35.05], [-11.43, 5.69, 35.03], [-8.28, 3.8, 35.2], [-8.17, 3.8, 33.03], [-11.3, 5.67, 32.67], [-8.09, 0.01, 32.89], [-11.3, 1.93, 32.67], [-9.13, 1.84, 32.31], [-6.0, 3.8, 32.65], [-9.13, 5.76, 32.31], [-0.16, 3.8, 53.81], [-1.2, 5.65, 53.71], [-4.29, 0.02, 53.72], [-1.21, 1.96, 53.69], [-4.35, 3.81, 53.73], [-5.28, 5.58, 52.86], [-2.39, 3.8, 52.83], [-5.27, 2.04, 52.86], [-2.23, 7.57, 52.79], [-2.19, 0.01, 50.61], [-5.31, 1.91, 50.62], [-2.2, 3.8, 50.61], [-5.31, 5.7, 50.62], [-0.09, 3.8, 49.9], [-3.22, 5.68, 49.89], [-0.06, 0.01, 49.9], [-3.22, 1.93, 49.89], [-3.18, 1.9, 47.67], [-6.29, 3.8, 47.67], [-3.18, 5.69, 47.67], [-0.07, 3.8, 47.67], [-1.08, 5.69, 46.94], [-4.19, 0.01, 46.94], [-1.08, 1.9, 46.94], [-4.19, 3.8, 46.94], [-4.22, 3.8, 44.7], [-1.1, 1.9, 44.7], [-4.22, 0.01, 44.7], [-1.1, 5.69, 44.7], [-2.12, 0.01, 43.97], [-5.23, 1.9, 43.97], [-2.12, 3.8, 43.97], [-5.23, 5.69, 43.97], [-5.25, 5.69, 41.74], [-2.14, 3.8, 41.74], [-5.25, 1.9, 41.74], [-2.14, 0.01, 41.74], [-3.16, 1.9, 41.0], [-6.27, 3.8, 41.0], [-3.16, 5.69, 41.0], [-0.05, 3.8, 41.0], [-0.07, 3.8, 38.77], [-3.18, 5.69, 38.77], [-0.07, 0.01, 38.77], [-3.18, 1.9, 38.77], [-4.19, 3.8, 38.04], [-1.08, 1.9, 38.04], [-4.19, 0.01, 38.04], [-1.08, 5.69, 38.04], [-1.05, 5.7, 35.83], [-4.18, 0.01, 35.77], [-1.05, 1.9, 35.83], [-4.21, 3.8, 35.79], [-5.2, 5.71, 35.02], [-2.09, 3.8, 35.14], [-5.2, 1.89, 35.02], [-2.06, 0.01, 35.14], [-1.96, 0.01, 32.91], [-5.07, 1.87, 32.68], [-1.84, 3.8, 33.04], [-5.07, 5.73, 32.68], [-2.9, 5.53, 32.32], [-12.22, 0.01, 32.63], [-2.9, 2.06, 32.32]], "largest_force_eV_per_A": 0.015}, "notes_on_the_results": {"warnings": ["The slab of BeSe carries a field, by which its levels are put 0.14 eV lower at the interface than in its middle. The values are less sure for that.", "BeSe's bare levels, and so the dipole, are those of its partly filled plane, and may be far from a real surface's. So may the line-up, where the crystals hardly bond."]}, "run_times": ["structure search with the learned potential PET-MAD and D3 (256 atoms): 624 s on 16 vCPUs (AMD EPYC).", "r²SCAN+rVV10 potentials and edges of a bulk crystal in our DFT code, 2 runs (2 to 16 atoms): 5 to 8 s each on 16 vCPUs (AMD EPYC, Intel Xeon).", "HSE06 band edges of a bulk crystal in our DFT code, 2 runs (2 to 16 atoms): 9 to 22 s each on 16 vCPUs (AMD EPYC).", "r²SCAN+rVV10 relaxation of a slab in our DFT code, 5 runs (128 to 256 atoms): 98 to 1,309 s each on 16 vCPUs (AMD EPYC, Intel Xeon).", "r²SCAN+rVV10 single point of a slab in our DFT code, 5 runs (128 to 256 atoms): 137 to 608 s each on 16 vCPUs (Intel Xeon)."]}